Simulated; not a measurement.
{"material": "Pm-3m YAg(100) on P4mm BaTiO₃(100)", "family": "metals on semiconductors and insulators", "design": {"substrate": "BaTiO3", "film": "YAg", "fit": 1}, "method": "One abrupt interface between two stoichiometric slabs in vacuum, at 0 K, with the film strained to the substrate. Indices are on the axes of each space group's standard setting. Each crystal was relaxed beforehand in r²SCAN+rVV10 in VASP. The learned potential PET-MAD ranked its faces and endings, and with D3 chose the arrangement, and but for magnetic metals and some other magnets set the film's thinning and inner displacements and each slab's far face, which DFT holds as they are. r²SCAN+rVV10 in our DFT code (PAW, 480 eV, dipole correction) relaxed up to 6 Å on each side of the interface, and the same atoms of each slab alone, for up to three pairs of endings. The values are those of the pair with the highest work of separation less the cost of its two cuts, which is the potential's less what the bare slabs gain in DFT. Band edges are those of the unstrained bulk crystals in HSE06, plus any spin–orbit shift from r²SCAN in VASP, lined up by the atoms' potentials in each slab's middle, and followed to the interface along any field there.", "check_against_measurements": {"summary": "The barriers were compared with published measurements on 249 pairs, whatever face was measured and with a pair's two barriers related by its measured gap, and were 0.45 eV off for electrons and 0.53 for holes (root mean square), with the largest misses on wide gaps. Their differences between two substrates under one metal beat predicting none, though for electrons only narrowly without the gaps of over 5 eV, but those between two metals on one substrate didn't: they were 0.44 eV off against 0.38, though 70% of those measured at 0.2 eV or more had the right sign. The works were compared with those of 62 pairs, mostly from liquid drops on ceramics or glass and then raised by 28% (the median by which the solid metals' calculated surface energies exceed their liquids' measured surface tensions), and were 0.76 J/m² too high on average, most of all on nitrides, SiC and diamond, and their differences were worse than predicting none (1.04 against 0.54 J/m²). The dipole is unchecked. Where two metals' barriers were calculated to differ by 0.65 eV or more, the measured difference was typically a third of that, so a ranking of metals is the calculation's, and may not hold in real contacts. The 25 electron barriers that were calculated at 0.6 eV or less, with 1.5 eV or more for holes, were 0.5 eV too low on average. About a fifth of the library was added after this comparison: most of its magnets, ordered alloys and semimetals, every crystal of over 24 atoms, and those with Pr, Nd or a noble gas. Eleven electron barriers with those metals, seven of them Cr's, were then 0.77 eV off, or 0.43 without Cr on BN, which was 2.2 eV too low. Three more were stopped unfinished.", "properties": {"electron barrier": {"bar": "missed, with an error in a change of substrate of 0.63 eV, against a bar of 0.40 and 1.31 for predicting no change", "least_change_taken_as_resolved": "0.65 eV"}, "hole barrier": {"bar": "missed, with an error in a change of substrate of 0.80 eV, against a bar of 0.40 and 1.71 for predicting no change", "least_change_taken_as_resolved": "0.8 eV"}}, "failed": {"a barrier's change between two metals on one substrate": "an error of 0.44 eV, against a bar of 0.40 and 0.38 for predicting no change", "work of separation": "an error in a change of 1.04 J/m², against a bar of 0.45 and 0.54 for predicting no change"}}, "known_limit": "Against measurements of liquid metals on crystals with a gap, this method's works of separation did worse than predicting no change. They are those of ideal, clean faces, and can be many times the measured ones, above all on diamond, SiC and nitrides.", "warnings": ["Nothing tests how far the two crystals would react in time, or whether this interface could be grown. Other faces, endings or oxygen contents can give very different values."], "caution": "Some of these results are doubtful; see the notes after them.", "substrate": {"formula": "BaTiO3", "space_group": "P4mm", "lattice_lengths_A": [3.976, 3.976, 4.038], "face": "(100)", "cells_in_the_ending": 1, "outer_planes_before_relaxing": "TiO₂, BaO at 2.0 Å", "on_the_relaxed_bare_face": "each element's outermost atom lies at a depth of 0.0 Å for O, 0.1 Å for Ti and 1.9 Å for Ba", "hse06_gap_eV": 3.28, "r2scan_rvv10_gap_without_spin_orbit_coupling_eV": 2.21, "spin_orbit_coupling_included": true, "bare_ionisation_energy_eV": 7.45, "bare_electron_affinity_eV": 4.16}, "film": {"formula": "YAg", "space_group": "Pm-3m", "lattice_lengths_A": [3.61, 3.61, 3.61], "face": "(100)", "cells_in_the_ending": 1, "outer_planes_before_relaxing": "Y, Ag at 1.8 Å", "on_the_relaxed_bare_face": "each element's outermost atom lies at a depth of 0.0 Å for Y and 1.7 Å for Ag", "note": "The lattice lengths are the unstrained crystal's, and the bare levels the strained film's.", "bare_work_function_eV": 3.43}, "fit": "5 cells of YAg(100) on 4 of BaTiO₃(100), with [02-1] along [010], in 64.2 Å² and 140 atoms; the film is strained by +0.0% and −1.5% in the plane and +0.9% along its normal", "values": {"electron_barrier_eV": 0.06, "hole_barrier_eV": 3.23, "work_of_separation_J_per_m2": 3.02, "shortest_distance_across_A": 2.3, "interface_dipole_eV": -0.79}, "standard_errors": {"electron_barrier_eV": 0.2, "hole_barrier_eV": 0.2, "interface_dipole_eV": 0.2}, "definitions": {"electron_barrier_eV": "The substrate's conduction edge less the Fermi level.", "hole_barrier_eV": "The Fermi level less the substrate's valence edge.", "work_of_separation_J_per_m2": "The energy to part the interface into two relaxed slabs, with the film still strained.", "shortest_distance_across_A": "The shortest distance between an atom of the substrate and one of the film.", "interface_dipole_eV": "How far joining raises the film's levels against the substrate's, from where a common vacuum level puts them.", "standard_errors": "Rough allowances for tied endings, a field in a slab, charge in r²SCAN's bands or a semimetal's gap on the k-mesh. They aren't statistical, and leave out the method's own error."}, "search": ["the learned potential PET-MAD, with D3's dispersion, relaxed 32 placings of 4 pairs of endings, and has a work of separation of 3.11 J/m² for this one", "BaTiO₃ ends, before relaxing and in one cell of its face, in TiO₂, BaO at 2.0 Å", "YAg ends, before relaxing and in one cell of its face, in Y, Ag at 1.8 Å"], "other_endings": [], "bonding": "shortest distance across 2.30 Å (Y–O, the film's atom first); contacts within 1.17 times their covalent radii and 0.7 Å of both atoms' shortest: Y–O 24.9 per nm² at 2.30–2.58 Å, Y–Ti 3.1 per nm² at 2.83–2.94 Å, Ag–Ti 3.1 per nm² at 2.96–3.24 Å", "structure": {"cell_A": [[7.952, 0.0, 0.0], [0.0, 8.076, 0.0], [0.0, 0.0, 46.08]], "symbols": "Ba O Ti O O Ba O Ti O O Ba O Ti O O Ba O Ti O O Ba O Ti O O Ba O Ti O O Ba O Ti O O Ba O Ti O O Ba O Ti O O Ba O Ti O O Ba O Ti O O Ba O Ti O O Ba O Ti O O Ba O Ti O O Ba O Ti O O Ba O Ti O O Ba O Ti O O Ba O Ti O O Ba O Ti O O Ba O Ti O O Ag Y Ag Y Ag Y Ag Y Ag Y Ag Y Ag Y Ag Y Ag Y Ag Y Ag Y Ag Y Ag Y Ag Y Ag Y Ag Y Ag Y Ag Y Ag Y Ag Y", "substrate_atoms": 100, "positions_from_the_learned_potential_A": [[0.01, 0.02, 6.85], [1.98, 1.97, 6.81], [2.0, 2.07, 8.7], [1.99, 3.97, 8.71], [7.94, 1.98, 8.72], [0.0, 0.01, 10.76], [1.99, 1.97, 10.75], [1.99, 2.09, 12.72], [1.99, 3.95, 12.72], [0.0, 1.97, 12.72], [0.0, 0.01, 14.7], [1.99, 1.97, 14.7], [1.99, 2.09, 16.69], [1.99, 3.95, 16.69], [0.0, 1.97, 16.69], [0.0, 0.01, 18.68], [1.99, 1.97, 18.68], [1.98, 2.03, 20.61], [1.99, 4.01, 20.7], [0.0, 2.0, 20.7], [0.0, 8.06, 22.54], [2.0, 1.99, 22.67], [2.08, 1.92, 24.55], [2.06, 3.91, 24.9], [0.11, 1.96, 24.88], [0.01, 4.06, 6.85], [1.98, 6.01, 6.81], [2.0, 6.11, 8.7], [1.99, 8.01, 8.71], [7.94, 6.02, 8.72], [0.0, 4.05, 10.76], [1.99, 6.01, 10.75], [1.99, 6.13, 12.72], [1.99, 7.99, 12.72], [0.0, 6.01, 12.72], [0.0, 4.05, 14.7], [1.99, 6.01, 14.7], [1.99, 6.13, 16.69], [1.99, 7.99, 16.69], [0.0, 6.01, 16.69], [0.0, 4.05, 18.68], [1.99, 6.01, 18.68], [1.97, 6.04, 20.6], [1.99, 8.02, 20.7], [0.01, 6.03, 20.71], [7.95, 4.02, 22.65], [1.94, 5.98, 22.83], [1.91, 5.95, 24.73], [2.0, 8.01, 24.84], [7.85, 6.07, 24.93], [3.99, 0.02, 6.85], [5.96, 1.97, 6.81], [5.98, 2.07, 8.7], [5.96, 3.97, 8.71], [3.97, 1.98, 8.72], [3.98, 0.01, 10.76], [5.96, 1.97, 10.75], [5.96, 2.09, 12.72], [5.96, 3.95, 12.72], [3.98, 1.97, 12.72], [3.98, 0.01, 14.7], [5.96, 1.97, 14.7], [5.96, 2.09, 16.69], [5.96, 3.95, 16.69], [3.98, 1.97, 16.69], [3.98, 0.01, 18.68], [5.96, 1.97, 18.68], [5.97, 2.02, 20.61], [5.97, 4.02, 20.7], [3.99, 2.0, 20.71], [3.98, 8.06, 22.54], [6.01, 2.05, 22.79], [6.04, 2.09, 24.7], [5.91, 4.13, 24.88], [4.03, 2.0, 24.83], [3.99, 4.06, 6.85], [5.96, 6.01, 6.81], [5.98, 6.11, 8.7], [5.96, 8.01, 8.71], [3.97, 6.02, 8.72], [3.98, 4.05, 10.76], [5.96, 6.01, 10.75], [5.96, 6.13, 12.72], [5.96, 7.99, 12.72], [3.98, 6.01, 12.72], [3.98, 4.05, 14.7], [5.96, 6.01, 14.7], [5.96, 6.13, 16.69], [5.96, 7.99, 16.69], [3.98, 6.01, 16.69], [3.98, 4.05, 18.68], [5.96, 6.01, 18.68], [5.97, 6.03, 20.61], [5.97, 8.06, 20.7], [3.97, 6.03, 20.71], [3.98, 4.02, 22.56], [5.96, 6.04, 22.7], [5.85, 6.13, 24.57], [5.91, 0.03, 24.81], [3.92, 6.07, 24.89], [2.19, 5.26, 39.27], [2.98, 7.68, 37.54], [2.19, 5.26, 35.7], [2.98, 7.68, 33.91], [2.18, 5.26, 32.09], [3.04, 7.61, 30.26], [1.97, 5.85, 27.94], [3.93, 0.03, 26.23], [3.78, 2.03, 39.27], [4.57, 4.45, 37.54], [3.78, 2.03, 35.7], [4.57, 4.45, 33.91], [3.77, 2.03, 32.09], [4.58, 4.42, 29.96], [3.5, 1.95, 28.59], [4.0, 4.04, 26.15], [6.96, 3.64, 39.27], [7.75, 6.06, 37.54], [6.96, 3.64, 35.7], [7.75, 6.06, 33.91], [6.96, 3.64, 32.09], [7.78, 6.06, 30.3], [6.15, 2.17, 27.67], [7.06, 5.0, 26.99], [0.6, 0.41, 39.27], [1.39, 2.83, 37.54], [0.6, 0.41, 35.7], [1.39, 2.83, 33.91], [0.59, 0.41, 32.09], [1.35, 2.92, 30.39], [0.7, 0.46, 28.8], [1.04, 3.0, 27.0], [5.37, 6.87, 39.27], [6.16, 1.22, 37.54], [5.37, 6.88, 35.7], [6.16, 1.22, 33.91], [5.36, 6.87, 32.09], [6.15, 1.2, 30.36], [5.47, 6.95, 28.5], [7.92, 8.07, 26.06]], "relaxed_positions_A": [[0.01, 0.02, 6.85], [1.98, 1.97, 6.81], [2.0, 2.07, 8.7], [1.99, 3.97, 8.71], [7.94, 1.98, 8.72], [0.0, 0.01, 10.76], [1.99, 1.97, 10.75], [1.99, 2.09, 12.72], [1.99, 3.95, 12.72], [0.0, 1.97, 12.72], [0.0, 0.01, 14.7], [1.99, 1.97, 14.7], [1.99, 2.09, 16.69], [1.99, 3.95, 16.69], [0.0, 1.97, 16.69], [0.0, 0.01, 18.68], [1.99, 1.97, 18.68], [1.99, 2.02, 20.62], [1.99, 4.0, 20.7], [0.0, 2.0, 20.7], [0.0, 8.06, 22.54], [2.0, 1.98, 22.68], [2.09, 1.92, 24.56], [2.08, 3.92, 24.89], [0.11, 1.97, 24.89], [0.01, 4.06, 6.85], [1.98, 6.01, 6.81], [2.0, 6.11, 8.7], [1.99, 8.01, 8.71], [7.94, 6.02, 8.72], [0.0, 4.05, 10.76], [1.99, 6.01, 10.75], [1.99, 6.13, 12.72], [1.99, 7.99, 12.72], [0.0, 6.01, 12.72], [0.0, 4.05, 14.7], [1.99, 6.01, 14.7], [1.99, 6.13, 16.69], [1.99, 7.99, 16.69], [0.0, 6.01, 16.69], [0.0, 4.05, 18.68], [1.99, 6.01, 18.68], [1.98, 6.04, 20.63], [1.99, 8.03, 20.7], [0.0, 6.03, 20.71], [7.96, 4.02, 22.67], [1.95, 6.0, 22.83], [1.92, 5.95, 24.75], [2.0, 8.01, 24.86], [7.86, 6.05, 24.97], [3.99, 0.02, 6.85], [5.96, 1.97, 6.81], [5.98, 2.07, 8.7], [5.96, 3.97, 8.71], [3.97, 1.98, 8.72], [3.98, 0.01, 10.76], [5.96, 1.97, 10.75], [5.96, 2.09, 12.72], [5.96, 3.95, 12.72], [3.98, 1.97, 12.72], [3.98, 0.01, 14.7], [5.96, 1.97, 14.7], [5.96, 2.09, 16.69], [5.96, 3.95, 16.69], [3.98, 1.97, 16.69], [3.98, 0.01, 18.68], [5.96, 1.97, 18.68], [5.98, 2.03, 20.64], [5.97, 4.01, 20.7], [3.99, 2.0, 20.71], [3.98, 8.05, 22.54], [6.01, 2.04, 22.79], [6.04, 2.09, 24.72], [5.91, 4.12, 24.91], [4.04, 2.0, 24.86], [3.99, 4.06, 6.85], [5.96, 6.01, 6.81], [5.98, 6.11, 8.7], [5.96, 8.01, 8.71], [3.97, 6.02, 8.72], [3.98, 4.05, 10.76], [5.96, 6.01, 10.75], [5.96, 6.13, 12.72], [5.96, 7.99, 12.72], [3.98, 6.01, 12.72], [3.98, 4.05, 14.7], [5.96, 6.01, 14.7], [5.96, 6.13, 16.69], [5.96, 7.99, 16.69], [3.98, 6.01, 16.69], [3.98, 4.05, 18.68], [5.96, 6.01, 18.68], [5.97, 6.04, 20.61], [5.97, 8.05, 20.7], [3.97, 6.03, 20.72], [3.98, 4.02, 22.56], [5.96, 6.04, 22.71], [5.88, 6.11, 24.58], [5.94, 0.03, 24.81], [3.93, 6.05, 24.91], [2.12, 5.26, 39.29], [2.92, 7.68, 37.56], [2.12, 5.26, 35.72], [2.92, 7.68, 33.93], [2.12, 5.26, 32.11], [2.98, 7.62, 30.25], [1.98, 5.83, 27.98], [3.95, 0.0, 26.18], [3.71, 2.03, 39.29], [4.51, 4.45, 37.56], [3.71, 2.03, 35.72], [4.51, 4.45, 33.93], [3.71, 2.03, 32.11], [4.52, 4.42, 29.99], [3.48, 1.95, 28.54], [4.0, 4.04, 26.19], [6.9, 3.65, 39.29], [7.69, 6.06, 37.56], [6.9, 3.65, 35.72], [7.69, 6.07, 33.93], [6.89, 3.64, 32.11], [7.72, 6.07, 30.3], [6.16, 2.17, 27.67], [7.09, 5.01, 27.02], [0.53, 0.42, 39.29], [1.33, 2.83, 37.56], [0.53, 0.42, 35.72], [1.33, 2.84, 33.93], [0.53, 0.41, 32.11], [1.27, 2.95, 30.31], [0.63, 0.46, 28.81], [1.04, 2.98, 26.97], [5.31, 6.88, 39.29], [6.1, 1.22, 37.56], [5.3, 6.88, 35.72], [6.1, 1.22, 33.93], [5.3, 6.87, 32.11], [6.09, 1.19, 30.32], [5.39, 6.91, 28.46], [7.91, 8.06, 26.07]], "largest_force_eV_per_A": 0.024}, "notes_on_the_results": {"warnings": ["The Fermi level has reached r²SCAN's own conduction band, whose carriers hold it back, so the barriers are less sure. The edges are read just behind the relaxed atoms.", "The joined cell has rearranged, moving an atom of Y in YAg by 2.3 Å, and another search could end elsewhere."]}, "run_times": ["structure search with the learned potential PET-MAD and D3 (140 atoms): 367 s on 16 vCPUs (AMD EPYC).", "r²SCAN+rVV10 potentials and edges of a bulk crystal in our DFT code (5 atoms): 7 s on 16 vCPUs (Intel Xeon).", "HSE06 band edges of a bulk crystal in our DFT code (5 atoms): 14 s on 16 vCPUs (Intel Xeon).", "r²SCAN+rVV10 relaxation of a slab in our DFT code, 2 runs (100 to 140 atoms): 56 to 233 s each on 16 vCPUs (AMD EPYC).", "r²SCAN+rVV10 single point of a slab in our DFT code, 2 runs (100 to 140 atoms): 51 to 276 s each on 16 vCPUs (AMD EPYC).", "r²SCAN+rVV10 relaxation of a slab in our DFT code (40 atoms): 75 s on 16 vCPUs (AMD EPYC).", "r²SCAN+rVV10 single point of a slab in our DFT code (40 atoms): 108 s on 16 vCPUs (AMD EPYC)."]}